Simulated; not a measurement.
{"series": "The size of Pd on a site of Si in crystals with a gap, at the charge 0", "what_changes": "the host", "about": "These values are gathered from the members' own records, and the series may have further members that aren't given here. A pair of members is compared in the methods that have both. The methods disagree on it if two put it in opposite orders, each by more than any stated margin, and it's otherwise too close to tell if one is within that margin. Signs are counted likewise. A percentage is null where the mean size is within the margin. Agreement between methods doesn't show that they're right.", "quantities": [{"quantity": "the relaxation volume, in Å³", "methods_and_checks": ["Plane-wave PAW DFT, from supercells' stresses, with each method on its own lattice. Against measurements, and as a share of their mean size, HSE06 missed the volumes of 12 dopants in Si, Ge, GaAs and diamond by 20% on average, the pressure shifts of 16 levels in Si, Ge, GaAs and InP by 19%, and the traceless dipoles of 6 defects in Si and diamond by 26%, with every clear sign right. Most of those levels' shifts are largely the band's own. No other host was checked, and so no oxide or nitride."], "members": [{"member": "4H-SiC", "HSE06": 6.2, "DD-r²SCAN": 6.4, "r²SCAN": 6.5}, {"member": "SiGe ordered as zinc blende", "note": "The search met a lower arrangement of the same atoms, as another defect or with the host rebuilt, so this one is only metastable.", "HSE06": 0.4, "DD-r²SCAN": 0.6, "r²SCAN": 0.8}, {"member": "silicon", "HSE06": -2.2, "DD-r²SCAN": -2.0, "r²SCAN": -1.7}, {"member": "α-quartz", "note": "This volume may depend on the supercell."}, {"member": "β-Si3N4", "HSE06": 7.7, "DD-r²SCAN": 7.6, "r²SCAN": 8.3}]}]}